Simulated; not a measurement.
{"property": "segregation of a dopant, solute or vacancy to a planar fault", "host": "InAs", "host_structure": "zinc-blende", "fault": "intrinsic stacking fault on (1 1 1)", "guest": "Ga on a site of In, neutral", "series": ["Guests on sites of In at the intrinsic stacking fault on (1 1 1) in zinc-blende InAs"], "definition": "A segregation energy is that of the cell with the guest at a site, less that with it at the reference, 13.7 Å from the fault's middle. A negative one means that the fault binds the guest. The record is for this charge alone, which needn't be the stable one.", "method": "r²SCAN in VASP 6.6.1, with plane waves and PAW, in a fixed periodic cell of 192 sites, in which the faults lie 28 Å apart and the guest 15.0 Å from its images. The learned potential PET-MAD, which knows no charge, relaxed 20 starts, with the guest or its neighbours pushed off each site. r²SCAN relaxed every atom, from each ideal site, shaken and without symmetry. It took the PAW files As, In and Ga_d, and our own optimiser moved the atoms. Any Bader charges are critic2's, on VASP's grid, and any moments are within the PAW spheres. The plane waves had a cutoff of 350 eV, with Gaussian smearing of 0.01 eV, and energies are taken to zero width. The k-mesh was 2×2×1, shifted off Γ. Each final structure was run with and without spin, unless it had closed shells and a gap of over 0.4 eV, and the lower state kept. HSE06 and PBEsol repeated the main sites as single points on r²SCAN's structures, at 350 and 350 eV. The structures were scaled by 0.999 for PBEsol, which brings the pure host to that functional's own volume. HSE06 began from r²SCAN's spin, at the one k-point (¼, ¼, ¼) and with a coarser grid for the orbitals, and its energies add r²SCAN's change from those to its own mesh and grid. There is no spin–orbit coupling, and no vibration or temperature. Neighbours are listed out to 3.24 Å, or to 1.22 times the nearest one's distance if that is more. The clean fault's and the perfect crystal's values are from smaller cells, with their own meshes and cutoffs.", "known_errors": "No segregation energy has been checked against a measurement. Wider or longer cells moved ten guests' energies by 0.003 eV (3%) on average, and at most by 0.019. A search with about three times the starts, and harder shakes, changed one of 32 cases drawn at random by over 0.01 eV: an interstitial H, by 0.08. None of those guests had a lone pair. Any checks and tests that are quoted were made in another program, our DFT code, on like cells. On 33 cases in semiconductors, the two programs' segregation energies differed on average by 0.005 eV (2%) in r²SCAN and 0.004 (2%) in HSE06, and at most by 0.04 of 1.5 eV.", "segregation_energy_on_the_site_nearest_the_fault's_middle_eV": {"r2SCAN": 0.02, "HSE06": 0.017, "PBEsol": 0.017}, "agreement": "The methods agree on the sign. They span 0.003, or 17% of their mean size.", "lowest_site_near_the_fault": {"height_ang": 3.99, "segregation_energy_eV": {"r2SCAN": 0.002, "HSE06": 0.002, "PBEsol": 0.0}}, "sites": [{"height_ang": 0.44, "segregation_energy_eV": {"r2SCAN": 0.02, "HSE06": 0.017, "PBEsol": 0.017}, "r2SCAN": {"without_the_guest": {"stacking": "hexagonal", "neighbours_ang": "3 As at 2.656, 1 As at 2.662"}, "neighbours_ang": "3 As at 2.498, 1 As at 2.505", "move_off_the_site_ang": 0.0, "bader_charge_e": 0.7, "gap_on_a_mesh_that_misses_the_band_edges_eV": 1.27}}, {"height_ang": -3.11, "segregation_energy_eV": {"r2SCAN": 0.019, "HSE06": 0.016, "PBEsol": 0.017}, "r2SCAN": {"without_the_guest": {"stacking": "hexagonal", "neighbours_ang": "3 As at 2.656, 1 As at 2.663"}, "neighbours_ang": "3 As at 2.500, 1 As at 2.507", "move_off_the_site_ang": 0.0, "bader_charge_e": 0.7, "gap_on_a_mesh_that_misses_the_band_edges_eV": 1.26}}, {"height_ang": 3.99, "segregation_energy_eV": {"r2SCAN": 0.002, "HSE06": 0.002, "PBEsol": 0.0}, "r2SCAN": {"without_the_guest": {"stacking": "cubic", "neighbours_ang": "4 As at 2.654"}, "neighbours_ang": "4 As at 2.496", "move_off_the_site_ang": 0.0, "bader_charge_e": 0.7, "gap_on_a_mesh_that_misses_the_band_edges_eV": 1.27}}, {"height_ang": 11.07, "segregation_energy_eV": {"r2SCAN": 0.0}, "r2SCAN": {"without_the_guest": {"stacking": "cubic", "neighbours_ang": "4 As at 2.654"}, "neighbours_ang": "4 As at 2.499", "move_off_the_site_ang": 0.0, "bader_charge_e": 0.7, "gap_on_a_mesh_that_misses_the_band_edges_eV": 1.25}}, {"height_ang": -13.73, "role": "the reference", "stands_at_eV": 0.0, "r2SCAN": {"without_the_guest": {"stacking": "cubic", "neighbours_ang": "4 As at 2.654"}, "neighbours_ang": "4 As at 2.500", "move_off_the_site_ang": 0.0, "bader_charge_e": 0.7, "gap_on_a_mesh_that_misses_the_band_edges_eV": 1.25}}], "change_in_the_fault's_energy_for_each_percent_of_those_sites_mJ_per_m2": {"about": "It's an estimate for dilute guests spread at random, with no segregation. One part sums the energies on the 3 atomic planes of In nearest the fault, and is uncertain by about 0.1, from the reference alone. The other is from the fault's own stress, as each per cent changes the lattice by −0.078%, taken as alike along all axes.", "r2SCAN": 0.1, "its_parts": {"from_the_sites": 0.4, "from_the_lattice": -0.3}}, "relaxation_volume_at_the_reference_from_the_cell's_pressure_r2SCAN_ang3": -13.4, "clean_fault_r2SCAN": {"energy_mJ_per_m2": 27.8, "expansion_along_the_normal_ang": 0.015, "volume_for_each_site_ang3": 28.82}, "perfect_crystal_r2SCAN": {"space_group": "F-43m (216)", "unstrained_cell_to_which_the_indices_refer": {"a_ang": 6.131, "b_ang": 6.131, "c_ang": 6.131, "alpha": 90.0, "beta": 90.0, "gamma": 90.0}, "bulk_modulus_at_fixed_shape_and_sites_GPa": 59, "unstrained_gap_on_its_own_denser_mesh_eV": 0.04}, "structures_r2SCAN": {"about": "The atoms are those nearest the guest, in Å from it, with z along the fault's normal.", "cell_ang": [[13.006, -7.509, 0.0], [0.0, 15.018, 0.0], [0.0, 0.0, 28.333]], "at_a_height_of_0.44_ang": ["Ga 0.000 0.000 0.000", "As -2.039 -1.177 -0.835", "As 0.001 2.355 -0.835", "As 2.040 -1.177 -0.835", "As 0.000 0.000 2.505", "In 2.152 3.711 0.001", "In -2.137 -3.718 0.001", "In 2.139 -3.718 0.001", "In -4.289 0.008 0.001", "In -2.150 3.711 0.001", "In 4.290 0.007 0.001", "In -2.144 -1.238 3.505", "In 0.001 2.476 3.505", "In 2.145 -1.237 3.505", "In -2.139 -1.235 -3.510", "In 0.003 2.474 -3.511", "In 2.144 -1.235 -3.511", "As 0.002 0.001 -4.460"], "at_the_reference": ["Ga 0.000 0.000 0.000", "As -0.001 -0.001 2.499", "As 2.042 1.179 -0.828", "As -0.001 -2.359 -0.827", "As -2.044 1.179 -0.828", "In 2.141 1.236 -3.497", "In -0.001 -2.473 -3.497", "In -2.143 1.236 -3.497", "In 2.144 -1.238 3.500", "In 0.000 2.476 3.500", "In -2.145 -1.239 3.500", "In 2.141 3.718 0.004", "In 4.290 -0.004 0.004", "In -2.149 -3.714 0.004", "In 2.148 -3.715 0.004", "In -4.291 -0.004 0.003", "In -2.144 3.717 0.003"]}, "run_times": ["r²SCAN relaxation of the perfect crystal, in VASP (2 atoms): 139 s on 16 vCPUs (AMD EPYC).", "r²SCAN relaxation of a fault, with single points of it and of the perfect crystal, in VASP (16 atoms): 176 s on 32 vCPUs (AMD EPYC).", "a search of a guest's sites and forms on the learned potential PET-MAD (192 atoms): 101 s on 16 vCPUs (AMD EPYC).", "r²SCAN runs of the wide cell without a guest, in VASP, 2 runs (192 atoms): 715 to 2,440 s each on 32 vCPUs (AMD EPYC).", "r²SCAN relaxation and single point of a guest at one site, in VASP, 5 runs (192 atoms): 3,440 to 4,091 s each on 32 vCPUs (AMD EPYC).", "HSE06 single points on r²SCAN's structures, in VASP, 4 runs (192 atoms): 3,261 to 3,741 s each on 32 vCPUs (AMD EPYC, Intel Xeon).", "PBEsol search for the perfect crystal's volume, in VASP (2 atoms): 15 s on 16 vCPUs (AMD EPYC).", "PBEsol single points on r²SCAN's structures, in VASP, 4 runs (192 atoms): 172 to 368 s each on 32 vCPUs (AMD EPYC)."]}